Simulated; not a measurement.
{"step": "SiF2I2* → SiF2I* + I*", "face": "CoSi₂(110)", "method": "r²SCAN+rVV10 single points in two plane-wave PAW programs, our DFT code and VASP 6.6.1 (at 600 eV, mostly on its GW or hard potentials, with real-space projectors and from a rough start in RPBE), on a saddle and the minima on its two sides, as rev-vdW-DF2 made them from a learned potential's path. They share the slab of 90 atoms, the k-mesh and the smearing. Both values are without spin, so that they can be compared. rev-vdW-DF2 found no moment at the saddle, though r²SCAN may have a lower, magnetic state. The minima needn't be the lowest states of the reactants and products, and a star marks what is adsorbed. This tests the programs, and says nothing of the functional's own error.", "bonded": {"before": "I to 1 Co (×2)", "top": "I to 1 Co (×2)", "after": "Si to 1 Si; I to 1 Co and 1 Si; I to 1 Co"}, "top_above_the_minimum_before_it_eV": {"our DFT code": 0.147, "VASP": 0.151, "difference": "0.004 eV, 2.7% of their mean size"}, "top_above_the_minimum_after_it_eV": {"our DFT code": 1.223, "VASP": 1.226, "difference": "0.003 eV, 0.2% of their mean size"}, "run_times": ["r²SCAN+rVV10 single point on a slab in our DFT code, with a search for lower electronic states, 3 runs (95 atoms): 145 to 428 s each on 16 vCPUs (AMD EPYC, Intel Xeon)."]}